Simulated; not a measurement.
{"formula": "LaIr6Ge6", "space_group": "P6/mmm", "property": "Bader charges", "method": {"name": "r²SCAN, with Bader's analysis of the density", "program": "our DFT code", "known_error": "In our tests on over 100 crystals, our DFT code's and VASP's mean charges of an element differed by 0.01 e in the median, and by about 0.3 e at most, in perchlorates, where our DFT code's match a calculation with all the electrons."}, "notes": ["Sites are numbered by element in the order of the structure's list, and are given only where an element's atoms differ by 0.05 e or more.", "A Bader charge is not an oxidation state: in a salt it's usually smaller, and in an alloy it also counts how the atoms share the space.", "Our own script averages the atoms' charges, and gives any maximum of the density on a bond between two like atoms of a non-metal or metalloid to those atoms.", "Electrons between the atoms, as in an electride, count as an atom's unless the density has a maximum there.", "The values leave out spin–orbit coupling."], "values": {"mean_charges_e": {"La": 1.49, "Ir": -0.64, "Ge": 0.39}, "charges_of_unlike_sites_e": {"Ge1": 0.3, "Ge2": 0.6, "Ge3": 0.29}, "mean_basin_volumes_Å3": {"La": 18.9, "Ir": 18.3, "Ge": 14.1}}, "structure": {"cell": {"a": 5.56, "c": 7.959}, "sites": [["La", "1a", 0, 0, 0], ["Ir", "6i", 0.5, 0, 0.2544], ["Ge", "2c", "1/3", "2/3", 0], ["Ge", "2d", "1/3", "2/3", 0.5], ["Ge", "2e", 0, 0, 0.3472]], "relaxed_in": "r²SCAN", "starting_structure": "a guess, made by putting other elements into a known structure and scaling its cell"}, "ground_state": {"method": "r²SCAN", "program": "our DFT code", "energy_above_hull_meV_per_atom": 203, "magnetic_order": "none"}, "notes_on_the_results": {"notes": ["The remaining notes are on the crystal's structure and ground state.", "Spin–orbit coupling takes the ground state's density of states at the Fermi level from 0.24 to 0.30 per eV per atom."]}, "run_times": {"this_property": ["Our DFT code, r²SCAN single point with Bader charges (13 atoms, 567 k-points): 33 s on 4 vCPUs (AMD EPYC)."]}}